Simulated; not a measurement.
{"formula": "La3Si2O8F", "space_group": "C2/c", "property": "orbital make-up of the electronic states", "method": {"name": "r²SCAN, with Löwdin's projections of the states", "program": "our DFT code", "known_error": "In our tests on 61 crystals, our DFT code and VASP agreed within 0.05 eV on a centre and 1 point on a share nine times in ten, but another choice of orbitals often changes a share by 10 to 60% of itself, and typically moves a centre by 0.1 eV, or by 0.3 for an early metal's d and 0.7 for a metal's p."}, "notes": ["Our DFT code projects the states on free atoms' orbitals, made orthogonal by Löwdin's method, and our own script averages over energy, so counts and shares are approximate.", "A shell's centre is the mean energy of the middle 80% of its filled states, over all its element's atoms, and its marks are the means around their 10% and 90% points. Its count includes its share of the bonds, so a formally empty shell has one too.", "What a shell has below the lowest energy that is counted, as in the 2s bands of N, O and F, is left out, so its count can be short.", "Energies are from the valence-band top, and states are counted down to −12 eV. A shell may have gaps between its marks, so its centre is a mean and needn't be a level. Weight in a distant band can pull a mark far out, and the centre too.", "The shares of the highest filled and the lowest empty state are means over any states that are degenerate with them. Those within 0.3 eV can differ, since a flatter band nearby can outweigh that state.", "The rest of the states lies in shells that aren't named, such as most elements' outer s, or in no orbital, as between the atoms. Most metals' empty p shells aren't projected on, so their neighbours' counts and shares take in part of that weight.", "The d shell of La is wide enough to take in part of the neighbours' states, so its weight in the filled states can be too high.", "The f shell of La is empty in the free atom, so its count is mixed in from other states, and its weight in the filled states depends much on the projection.", "r²SCAN puts the empty f levels of La too low, so their share of the lowest empty states can be too high.", "The remaining notes are on the crystal's structure and ground state.", "The gap in r²SCAN is typically 20 to 30% too narrow, by our tests."], "structure": {"cell": {"a": 13.659, "b": 6.514, "c": 8.976, "beta": 96.99}, "sites": [["La", "4e", 0, 0.1039, 0.25], ["La", "8f", 0.1722, 0.4005, 0.6785], ["Si", "8f", 0.1595, 0.046, 0.0237], ["O", "8f", 0.0763, 0.1318, 0.5392], ["O", "8f", 0.1422, 0.2355, 0.1349], ["O", "8f", 0.1526, 0.1022, 0.8469], ["O", "8f", 0.2328, 0.443, 0.4223], ["F", "4e", 0, 0.4911, 0.25]], "relaxed_in": "r²SCAN", "starting_structure": "a guess, made by putting other elements into another crystal's structure, and relaxing or resizing it with learned potentials"}, "values": {"filled_shells": {"La 5d": {"electrons_per_atom": 1.0, "centre_eV": -2.64, "lower_mark_eV": -4.5, "upper_mark_eV": -0.9}, "La 4f": {"electrons_per_atom": 0.2, "centre_eV": -1.7, "lower_mark_eV": -3.9, "upper_mark_eV": -0.4}, "Si 3p": {"electrons_per_atom": 0.8, "centre_eV": -3.61, "lower_mark_eV": -4.3, "upper_mark_eV": -2.4}, "O 2p": {"electrons_per_atom": 4.9, "centre_eV": -1.99, "lower_mark_eV": -4.4, "upper_mark_eV": -0.5}, "F 2p": {"electrons_per_atom": 5.6, "centre_eV": -2.99, "lower_mark_eV": -3.5, "upper_mark_eV": -2.4}}, "shares_within_0.3_eV_of_the_valence_band_top_percent": {"O 2p": 91, "La 5d": 3, "La 4f": 2, "the rest": 3}, "shares_within_0.3_eV_of_the_conduction_band_bottom_percent": {"La 4f": 92, "La 5d": 6, "O 2p": 1, "the rest": 2}, "shares_of_the_highest_filled_state_percent": {"O 2p": 92, "La 4f": 2, "La 5d": 2, "the rest": 4}, "shares_of_the_lowest_empty_state_percent": {"La 4f": 60, "La 5d": 13, "the rest": 27}}, "ground_state": {"method": "r²SCAN", "program": "our DFT code", "energy_above_hull_meV_per_atom": 0, "magnetic_order": "none"}, "run_times": {"this_property": ["Our DFT code, r²SCAN single point with density of states (28 atoms, 75 k-points, 700-point k-mesh for the density of states): 75 s on 16 vCPUs (AMD EPYC)."]}}